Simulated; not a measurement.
{"formula": "NiFe2S4", "space_group": "Fd-3m", "property": "plasma frequency and Fermi velocity", "method": {"name": "r²SCAN", "program": "The DFT code and BoltzTraP2 26.3.1", "known_error": "In our tests on 28 metals, its plasma frequencies missed the measured ones by 13% in the median and were mostly too high, most of all in the magnets Fe and FeSn, at 1.7 and 2.6 times the measured."}, "notes": ["BoltzTraP2 interpolated the bands from 354 irreducible k-points. The sums over the Fermi surface are at 300 K, without spin–orbit coupling, averaged over magnetic domains. The plasma frequency is Drude's, unscreened. All electrons are taken to have one mean free path λ, which isn't calculated. Correlations that make electrons heavier are left out.", "These are the figures of the magnetic order that is given, and can change much with that order.", "The remaining notes are on the crystal's structure and ground state.", "Without a U, r²SCAN can turn an insulating sulfide or selenide with moments into a metal, as r²SCAN did GaV₄S₈ in our tests, though most such metals had no gap in HSE06 either.", "r²SCAN can give a metal moments that are too large, or that the real one lacks, and can choose the wrong order."], "caution": "The crystal's structure or ground state is in some doubt; see the notes after the results.", "values": {"plasma_frequency_eV": 1.44, "rms_fermi_velocity_1e5_m_per_s": 1.78, "resistivity_times_mean_free_path_1e-16_ohm_m2": 46.6}, "structure": {"origin_choice": 2, "cell": {"a": 9.416}, "sites": [["Ni", "8a", 0.125, 0.125, 0.125], ["Fe", "16d", 0.5, 0.5, 0.5], ["S", "32e", 0.2565, 0.2565, 0.2565]], "relaxed_in": "r²SCAN", "starting_structure": "a guess, made by putting other elements into another crystal's structure, and relaxing or resizing it with learned potentials"}, "ground_state": {"method": "r²SCAN", "program": "dft", "energy_above_hull_meV_per_atom": 67, "magnetic_order": "antiferromagnetic"}, "notes_on_the_results": {"notes": ["On their own k-mesh, these sums have 0.37 states per eV and atom at the Fermi level.", "The remaining notes are on the crystal's structure and ground state.", "In its magnetic order, a distortion shifts atoms by up to 0.08 Å, which is averaged out in the structure that is given."]}, "run_times": {"this_property": ["r²SCAN single point with band energies, 8 runs (28 atoms, 216 k-points, spin-polarised): from 74 s (bands at 30 k-points) to 9.3 min (bands at 320 k-points) on 16 vCPUs, summing to 28 min.", "BoltzTraP2, band interpolation and Boltzmann transport, 4 runs (28 atoms, 18 bands): from 3 s (144 irreducible k-points) to 5 s (60 irreducible k-points) on 4 vCPUs (AMD EPYC), summing to 16 s.", "Together these used 7.5 vCPU-hours."]}}